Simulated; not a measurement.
{"subject": "Diffusion of Al along the Σ5 (001) twist boundary of Rh (fcc)", "series": ["Solutes and the host's own atoms diffusing along the Σ5 (001) twist boundary of Rh (fcc), in which the moving element changes", "Diffusion of Al along grain boundaries of Rh (fcc), in which the boundary changes", "Diffusion of Al along the Σ5 (001) twist boundary of metals, in which the host changes"], "method": "Plane-wave PAW r²SCAN, at a cutoff of 450 eV, with no spin–orbit coupling, zero-point energy, tunnelling or entropy. The periodic cell has 150 sites and one defect, 8.5 Å from its images. Its size is fixed, as are the atoms at its second boundary, 13.6 Å away on one side and 15.4 Å on the other side. The perfect crystal's cell has 108 sites, and meshes that are about as dense. A learned potential proposed the defect's forms and the hops between them, some of several atoms at once, within about 4.5 Å of the boundary. An optimiser of ours then relaxed on r²SCAN's forces the forms that might be lowest, and the forms and saddles of the lowest routes, aiming at 0.03 eV/Å, on 5 k-points and with a Gaussian smearing of 0.25 eV. Those runs had no spin. Hops in which atoms pass from site to site in a ring round the cell were left out. Each relaxed hop was traced from end to end, in steps that move no atom by more than about 1 Å, so a short one may have no points but its ends and its top. No frequencies were calculated. Each energy is a single point on 27 k-points, with a search for lower electronic states, extrapolated from a smearing of 0.15 eV. There the program solves a few k-points and interpolates to the rest, and the search's trials take a coarser mesh. The other methods are such single points on r²SCAN's deciding structures, on 27 k-points, scaled to their own volume of Rh: PBEsol (360 eV, lengths × 0.9943) and RPBE (360 eV, lengths × 1.0142). Lengths, charges and moments are r²SCAN's. A route is a chain of hops that carries Al on without end, at least partly along the named direction, and its migration barrier is its highest point over that defect's lowest form. A guest and its vacancy or extra atom travel together, within about half the cell's width, so routes on which they part are left out. Each activation energy counts from the lowest state in its own cell, so where the boundary binds the mover it can have a higher one than the crystal and still carry more. An activation energy adds the cost of forming that defect from the lowest state of Al in the same cell, with the host's atoms taken from or given to the perfect crystal.", "known_errors": "In random cases without a gap, a second search, twice as hard and on another potential, changed the easiest direction's value by 0.03 eV on average (2% of the mean value), and by over 0.1 eV in 4 of 32, and the other direction's by 0.02 eV on average (1% of the mean value), and by over 0.1 eV in 3 of 32. In tests, mostly of metals' grain boundaries, a new search in a cell of about twice the area changed the easiest direction's value by 0.15 eV on average (8% of the mean value), and by over 0.1 eV in 7 of 12, and the other direction's by 0.13 eV on average (6% of the mean value), and by over 0.1 eV in 3 of 11. One ordered boundary or interface at 0 K isn't a real one, which is more disordered and has many routes.", "lab_check": "This sort missed its lab check, of activation energies in metals. Differences between guests in one metal were off by 0.41 eV, or 148% of their measured size. Differences between metals' self-diffusion were off by 0.50 eV, or 54% of their measured size. Most guests' measurements are of the triple product, which includes segregation, and were compared with the route's top over the guest in the perfect crystal. The median of three of our higher-energy boundaries stood for a polycrystal. Each was taken in its easiest direction, though a real polycrystal needs the harder ones too.", "clean_boundary": {"method": "r²SCAN", "crystal": "fcc", "sigma": 5, "disorientation_deg": 36.87, "energy_J_m2": 1.203, "excess_volume_A": 0.25, "work_of_separation_J_m2": 4.09, "roomiest_hole_radius_A": 2.0, "roomiest_hole_radius_in_the_bulk_A": 1.9, "repeat_in_coincidence_cells": 1, "found_by": "A search of 1,241 trials on interatomic potentials, ranked by the learned PET-MAD, varied the grains' slide, the boundary's number of atoms and its repeat, at the crystal's composition. r²SCAN relaxed the lowest candidates, and this is the lowest of those that ended soundly, or the simplest that ties with it. Another form lies within 3% of its energy."}, "in_the_perfect_crystal": [{"defect": "Al on a site", "searched": {"PET-MAD": {"starts": 5, "forms": 1}, "r²SCAN": {"forms": 1}}, "forms": [{"form": "A", "Al": {"neighbours_A": {"Rh": [2.68, 2.68, 2.68, 2.68, 2.68, 2.68, 2.68, 2.68, 2.68, 2.68, 2.68, 2.68]}, "next_atom_beyond_those_A": 3.79, "Voronoi_volume_A3": 13.6, "from_the_nearest_Rh_site_A": 0.0, "Bader_charge_e": 2.12}, "over_the_lowest_form_eV": {"r²SCAN": 0.0}}], "lowest_form_over_the_lowest_state_of_Al_here_eV": {"r²SCAN": 0.0, "PBEsol": 0.0, "RPBE": 0.0}}, {"defect": "Al in place of Rh, with one Rh vacancy", "searched": {"PET-MAD": {"starts": 20, "forms": 4, "paths": 9}, "r²SCAN": {"forms": 3, "paths": 2}}, "forms": [{"form": "A", "Al": {"neighbours_A": {"Rh": [2.66, 2.66, 2.66, 2.66, 2.68, 2.68, 2.68, 2.69, 2.69, 2.7, 2.7, 2.74]}, "next_atom_beyond_those_A": 3.76, "Voronoi_volume_A3": 13.7, "from_the_nearest_Rh_site_A": 0.05, "Bader_charge_e": 2.12}, "emptiest_Rh_site_before_it_was_emptied": {"neighbours_A": {"Rh": [2.69, 2.69, 2.69, 2.69, 2.69, 2.69, 2.69, 2.69, 2.69, 2.69, 2.69, 2.69]}, "next_atom_beyond_those_A": 3.8, "Voronoi_volume_A3": 13.7}, "nearest_atom_to_that_site_now_A": 2.64, "Al_to_that_A": 5.33, "over_the_lowest_form_eV": {"r²SCAN": 0.0}}, {"form": "B", "Al": {"neighbours_A": {"Rh": [2.63, 2.63, 2.63, 2.64, 2.67, 2.67, 2.71, 2.71, 2.71, 2.71, 2.74]}, "next_atom_beyond_those_A": 3.72, "Voronoi_volume_A3": 14.6, "from_the_nearest_Rh_site_A": 0.06, "Bader_charge_e": 2.07}, "emptiest_Rh_site_before_it_was_emptied": {"neighbours_A": {"Rh": [2.69, 2.69, 2.69, 2.69, 2.69, 2.69, 2.69, 2.69, 2.69, 2.69, 2.69, 2.69]}, "next_atom_beyond_those_A": 3.8, "Voronoi_volume_A3": 13.7}, "nearest_atom_to_that_site_now_A": 2.62, "Al_to_that_A": 2.62, "over_the_lowest_form_eV": {"r²SCAN": 0.07}}], "lowest_form_over_the_lowest_state_of_Al_here_eV": {"r²SCAN": 1.77, "PBEsol": 2.0, "RPBE": 1.66}, "main_hops": [{"hop": 1, "between_forms": ["B", "B"], "atoms_that_move_A": [["Al", 2.56]], "Al_at_the_top": {"neighbours_A": {"Rh": [2.4, 2.4, 2.4, 2.4]}, "next_atom_beyond_those_A": 2.94, "Voronoi_volume_A3": 16.8, "Bader_charge_e": 2.07}, "top_over_its_two_ends_eV": {"r²SCAN": [0.75, 0.75]}, "top_over_the_lowest_form_eV": {"r²SCAN": 0.82}}, {"hop": 2, "between_forms": ["B", "B"], "atoms_that_move_A": [["Rh", 2.62]], "Rh_at_the_top": {"neighbours_A": {"Al": [2.39], "Rh": [2.44, 2.48, 2.57, 2.79, 2.8, 3.04, 3.04]}, "next_atom_beyond_those_A": 3.39, "Voronoi_volume_A3": 17.2, "Bader_charge_e": -0.33}, "top_over_its_two_ends_eV": {"r²SCAN": [1.63, 1.63]}, "top_over_the_lowest_form_eV": {"r²SCAN": 1.7}}], "lowest_route_in_any_direction": {"hops_in_a_repeat": 4, "repeat_A": 2.69, "highest_hop": 2, "migration_barrier_eV": {"r²SCAN": 1.7, "PBEsol": 1.81, "RPBE": 1.55}}}, {"defect": "Al as an interstitial, or on a site beside an interstitial Rh atom", "not_calculated": "The learned potential put this defect's forms, and any routes that it found, over 1 eV above another's."}], "at_the_boundary": [{"defect": "Al on a site", "searched": {"PET-MAD": {"starts": 36, "forms": 20}, "r²SCAN": {"forms": 10}}, "forms": [{"form": "A", "Al": {"height_A": 1.16, "neighbours_A": {"Rh": [2.43, 2.6, 2.61, 2.63, 2.64, 2.65, 2.65, 2.7, 2.71, 2.74]}, "next_atom_beyond_those_A": 3.5, "Voronoi_volume_A3": 14.3, "from_the_nearest_Rh_site_A": 0.05, "Bader_charge_e": 2.06}, "over_the_lowest_form_eV": {"r²SCAN": 0.0}}], "lowest_form_over_the_lowest_state_of_Al_here_eV": {"r²SCAN": 0.0, "PBEsol": 0.0, "RPBE": 0.0}}, {"defect": "Al in place of Rh, with one Rh vacancy", "searched": {"PET-MAD": {"starts": 292, "forms": 322, "paths": 446}, "r²SCAN": {"forms": 51, "paths": 27, "further_tops_looked_at": 25}}, "forms": [{"form": "A", "Al": {"height_A": 0.79, "neighbours_A": {"Rh": [2.47, 2.54, 2.56, 2.57, 2.63, 2.72, 2.74, 2.79, 2.82, 3.12]}, "next_atom_beyond_those_A": 3.58, "Voronoi_volume_A3": 15.6, "from_the_nearest_Rh_site_A": 1.32, "Bader_charge_e": 2.05}, "emptiest_Rh_site_before_it_was_emptied": {"height_A": 1.15, "neighbours_A": {"Rh": [2.46, 2.63, 2.64, 2.64, 2.65, 2.66, 2.66, 2.7, 2.72, 2.78]}, "next_atom_beyond_those_A": 3.43, "Voronoi_volume_A3": 14.5}, "nearest_atom_to_that_site_now_A": 1.49, "Al_to_that_A": 1.49, "over_the_lowest_form_eV": {"r²SCAN": 0.0}}, {"form": "B", "Al": {"height_A": 0.79, "neighbours_A": {"Rh": [2.47, 2.5, 2.57, 2.58, 2.63, 2.76, 2.79, 2.84, 2.97, 3.18]}, "next_atom_beyond_those_A": 3.57, "Voronoi_volume_A3": 16.0, "from_the_nearest_Rh_site_A": 1.26, "Bader_charge_e": 2.01}, "emptiest_Rh_site_before_it_was_emptied": {"height_A": 1.14, "neighbours_A": {"Rh": [2.47, 2.63, 2.64, 2.64, 2.65, 2.66, 2.66, 2.7, 2.73, 2.77]}, "next_atom_beyond_those_A": 3.42, "Voronoi_volume_A3": 14.5}, "nearest_atom_to_that_site_now_A": 1.55, "Al_to_that_A": 1.55, "over_the_lowest_form_eV": {"r²SCAN": 0.01}}, {"form": "C", "Al": {"height_A": 0.79, "neighbours_A": {"Rh": [2.46, 2.5, 2.57, 2.58, 2.63, 2.75, 2.79, 2.83, 2.98, 3.18]}, "next_atom_beyond_those_A": 3.56, "Voronoi_volume_A3": 16.0, "from_the_nearest_Rh_site_A": 1.26, "Bader_charge_e": 2.01}, "emptiest_Rh_site_before_it_was_emptied": {"height_A": 1.15, "neighbours_A": {"Rh": [2.46, 2.63, 2.64, 2.64, 2.65, 2.66, 2.66, 2.7, 2.73, 2.78]}, "next_atom_beyond_those_A": 3.42, "Voronoi_volume_A3": 14.5}, "nearest_atom_to_that_site_now_A": 1.56, "Al_to_that_A": 1.56, "over_the_lowest_form_eV": {"r²SCAN": 0.03}}, {"form": "D", "Al": {"height_A": 1.12, "neighbours_A": {"Rh": [2.46, 2.56, 2.56, 2.61, 2.62, 2.72, 2.73, 2.75, 2.84, 3.12]}, "next_atom_beyond_those_A": 3.69, "Voronoi_volume_A3": 15.5, "from_the_nearest_Rh_site_A": 0.26, "Bader_charge_e": 2.04}, "emptiest_Rh_site_before_it_was_emptied": {"height_A": 1.15, "neighbours_A": {"Rh": [2.46, 2.63, 2.64, 2.64, 2.64, 2.66, 2.66, 2.7, 2.72, 2.78]}, "next_atom_beyond_those_A": 3.42, "Voronoi_volume_A3": 14.5}, "nearest_atom_to_that_site_now_A": 1.6, "Al_to_that_A": 2.4, "host_atoms_well_off_their_sites": 1, "over_the_lowest_form_eV": {"r²SCAN": 0.08}}, {"form": "E", "Al": {"height_A": 1.14, "neighbours_A": {"Rh": [2.43, 2.59, 2.6, 2.62, 2.63, 2.64, 2.65, 2.65, 2.66, 2.76]}, "next_atom_beyond_those_A": 3.71, "Voronoi_volume_A3": 14.1, "from_the_nearest_Rh_site_A": 0.09, "Bader_charge_e": 2.07}, "emptiest_Rh_site_before_it_was_emptied": {"height_A": 1.15, "neighbours_A": {"Rh": [2.46, 2.63, 2.64, 2.64, 2.65, 2.66, 2.66, 2.7, 2.73, 2.77]}, "next_atom_beyond_those_A": 3.43, "Voronoi_volume_A3": 14.5}, "nearest_atom_to_that_site_now_A": 2.2, "Al_to_that_A": 3.45, "over_the_lowest_form_eV": {"r²SCAN": 0.21}}, {"form": "F", "Al": {"height_A": 1.12, "neighbours_A": {"Rh": [2.43, 2.57, 2.58, 2.65, 2.66, 2.67, 2.68, 2.69, 2.7, 2.78]}, "next_atom_beyond_those_A": 3.38, "Voronoi_volume_A3": 14.3, "from_the_nearest_Rh_site_A": 0.09, "Bader_charge_e": 2.05}, "emptiest_Rh_site_before_it_was_emptied": {"height_A": 1.15, "neighbours_A": {"Rh": [2.46, 2.63, 2.64, 2.64, 2.65, 2.66, 2.66, 2.7, 2.73, 2.77]}, "next_atom_beyond_those_A": 3.43, "Voronoi_volume_A3": 14.5}, "nearest_atom_to_that_site_now_A": 2.23, "Al_to_that_A": 3.74, "over_the_lowest_form_eV": {"r²SCAN": 0.23}}, {"form": "G", "Al": {"height_A": 1.14, "neighbours_A": {"Rh": [2.43, 2.59, 2.6, 2.63, 2.63, 2.64, 2.64, 2.66, 2.66, 2.76]}, "next_atom_beyond_those_A": 3.71, "Voronoi_volume_A3": 14.1, "from_the_nearest_Rh_site_A": 0.09, "Bader_charge_e": 2.07}, "emptiest_Rh_site_before_it_was_emptied": {"height_A": 1.15, "neighbours_A": {"Rh": [2.47, 2.63, 2.64, 2.64, 2.65, 2.66, 2.66, 2.7, 2.72, 2.77]}, "next_atom_beyond_those_A": 3.42, "Voronoi_volume_A3": 14.5}, "nearest_atom_to_that_site_now_A": 2.21, "Al_to_that_A": 3.44, "over_the_lowest_form_eV": {"r²SCAN": 0.23}}, {"form": "H", "Al": {"height_A": 1.12, "neighbours_A": {"Rh": [2.43, 2.55, 2.6, 2.64, 2.66, 2.69, 2.69, 2.73, 2.74]}, "next_atom_beyond_those_A": 3.26, "Voronoi_volume_A3": 15.6, "from_the_nearest_Rh_site_A": 0.1, "Bader_charge_e": 2.02}, "emptiest_Rh_site_before_it_was_emptied": {"height_A": 1.15, "neighbours_A": {"Rh": [2.46, 2.63, 2.64, 2.64, 2.65, 2.66, 2.66, 2.7, 2.73, 2.78]}, "next_atom_beyond_those_A": 3.42, "Voronoi_volume_A3": 14.5}, "nearest_atom_to_that_site_now_A": 2.31, "Al_to_that_A": 2.63, "over_the_lowest_form_eV": {"r²SCAN": 0.26}}, {"form": "I", "Al": {"height_A": 1.12, "neighbours_A": {"Rh": [2.43, 2.55, 2.6, 2.64, 2.66, 2.69, 2.7, 2.74, 2.75]}, "next_atom_beyond_those_A": 3.24, "Voronoi_volume_A3": 15.6, "from_the_nearest_Rh_site_A": 0.11, "Bader_charge_e": 2.02}, "emptiest_Rh_site_before_it_was_emptied": {"height_A": 1.15, "neighbours_A": {"Rh": [2.46, 2.63, 2.64, 2.64, 2.65, 2.66, 2.66, 2.7, 2.72, 2.78]}, "next_atom_beyond_those_A": 3.43, "Voronoi_volume_A3": 14.5}, "nearest_atom_to_that_site_now_A": 2.31, "Al_to_that_A": 2.63, "over_the_lowest_form_eV": {"r²SCAN": 0.26}}, {"form": "J", "Al": {"height_A": 1.12, "neighbours_A": {"Rh": [2.43, 2.55, 2.6, 2.64, 2.66, 2.69, 2.7, 2.74, 2.75]}, "next_atom_beyond_those_A": 3.25, "Voronoi_volume_A3": 15.6, "from_the_nearest_Rh_site_A": 0.11, "Bader_charge_e": 2.01}, "emptiest_Rh_site_before_it_was_emptied": {"height_A": 1.14, "neighbours_A": {"Rh": [2.47, 2.63, 2.64, 2.64, 2.65, 2.66, 2.66, 2.7, 2.73, 2.77]}, "next_atom_beyond_those_A": 3.42, "Voronoi_volume_A3": 14.5}, "nearest_atom_to_that_site_now_A": 2.31, "Al_to_that_A": 2.62, "over_the_lowest_form_eV": {"r²SCAN": 0.27}}], "lowest_form_over_the_lowest_state_of_Al_here_eV": {"r²SCAN": 1.11, "PBEsol": 1.21, "RPBE": 1.03}, "main_hops": [{"hop": 1, "between_forms": ["H", "I"], "atoms_that_move_A": [["Al", 2.57]], "Al_at_the_top": {"height_A": 0.93, "neighbours_A": {"Rh": [2.44, 2.44, 2.45, 2.45]}, "next_atom_beyond_those_A": 2.94, "Voronoi_volume_A3": 17.3, "Bader_charge_e": 1.99}, "top_over_its_two_ends_eV": {"r²SCAN": [0.28, 0.27]}, "top_over_the_lowest_form_eV": {"r²SCAN": 0.54}}, {"hop": 2, "between_forms": ["one that isn't listed", "B"], "atoms_that_move_A": [["Rh", 1.95], ["Rh", 1.15], ["Al", 1.15]], "Al_at_the_top": {"height_A": 1.03, "neighbours_A": {"Rh": [2.45, 2.51, 2.55, 2.67, 2.68, 2.71, 2.77, 2.87, 2.89, 2.98, 3.08]}, "next_atom_beyond_those_A": 3.44, "Voronoi_volume_A3": 14.8, "Bader_charge_e": 1.96}, "top_over_the_lowest_form_eV": {"r²SCAN": 0.55}}, {"hop": 3, "between_forms": ["C", "F"], "atoms_that_move_A": [["Rh", 1.98], ["Al", 1.17]], "Al_at_the_top": {"height_A": 1.03, "neighbours_A": {"Rh": [2.44, 2.51, 2.56, 2.67, 2.68, 2.7, 2.78, 2.86, 2.87, 3.02, 3.06]}, "next_atom_beyond_those_A": 3.46, "Voronoi_volume_A3": 14.9, "Bader_charge_e": 1.96}, "top_over_its_two_ends_eV": {"r²SCAN": [0.53, 0.32]}, "top_over_the_lowest_form_eV": {"r²SCAN": 0.55}}, {"hop": 4, "between_forms": ["one that isn't listed", "G"], "atoms_that_move_A": [["Rh", 1.48]], "Rh_at_the_top": {"height_A": 1.0, "neighbours_A": {"Rh": [2.47, 2.5, 2.56, 2.56, 2.69, 2.77, 2.99, 3.07, 3.1]}, "next_atom_beyond_those_A": 3.24, "Voronoi_volume_A3": 16.2, "Bader_charge_e": 0.03}, "top_over_the_lowest_form_eV": {"r²SCAN": 0.57}}, {"hop": 5, "between_forms": ["one that isn't listed", "one that isn't listed"], "atoms_that_move_A": [["Rh", 2.05]], "Rh_at_the_top": {"height_A": 0.13, "neighbours_A": {"Rh": [2.61, 2.62, 2.66, 2.91, 2.93, 2.98, 3.12, 3.19], "Al": [2.73]}, "next_atom_beyond_those_A": 3.36, "Voronoi_volume_A3": 18.2, "Bader_charge_e": -0.1}, "top_over_the_lowest_form_eV": {"r²SCAN": 0.65}}, {"hop": 6, "between_forms": ["E", "H"], "atoms_that_move_A": [["Rh", 2.05]], "Rh_at_the_top": {"height_A": 0.14, "neighbours_A": {"Rh": [2.61, 2.61, 2.66, 2.92, 2.94, 2.99, 3.15, 3.18], "Al": [2.75]}, "next_atom_beyond_those_A": 3.34, "Voronoi_volume_A3": 18.3, "Bader_charge_e": -0.09}, "top_over_its_two_ends_eV": {"r²SCAN": [0.45, 0.4]}, "top_over_the_lowest_form_eV": {"r²SCAN": 0.66}}, {"hop": 7, "between_forms": ["one that isn't listed", "I"], "atoms_that_move_A": [["Rh", 2.05]], "Rh_at_the_top": {"height_A": 0.14, "neighbours_A": {"Rh": [2.61, 2.61, 2.66, 2.91, 2.95, 2.99, 3.15, 3.18], "Al": [2.74]}, "next_atom_beyond_those_A": 3.34, "Voronoi_volume_A3": 18.3, "Bader_charge_e": -0.09}, "top_over_the_lowest_form_eV": {"r²SCAN": 0.66}}, {"hop": 8, "between_forms": ["G", "J"], "atoms_that_move_A": [["Rh", 2.06]], "Rh_at_the_top": {"height_A": 0.14, "neighbours_A": {"Rh": [2.61, 2.61, 2.66, 2.92, 2.94, 2.99, 3.15, 3.18], "Al": [2.74]}, "next_atom_beyond_those_A": 3.35, "Voronoi_volume_A3": 18.3, "Bader_charge_e": -0.09}, "top_over_its_two_ends_eV": {"r²SCAN": [0.45, 0.41]}, "top_over_the_lowest_form_eV": {"r²SCAN": 0.68}}], "lowest_route_along_[310]": {"hops_in_a_repeat": 13, "repeat_A": {"[310]": 6.01, "[-130]": 0.0}, "highest_hop": 7, "migration_barrier_eV": {"r²SCAN": 0.66, "PBEsol": 0.69, "RPBE": 0.58}}, "lowest_route_along_[-130]": {"hops_in_a_repeat": 14, "repeat_A": {"[310]": 0.0, "[-130]": 6.01}, "highest_hop": 8, "migration_barrier_eV": {"r²SCAN": 0.68, "PBEsol": 0.7, "RPBE": 0.6}}}, {"defect": "Al as an interstitial, or on a site beside an interstitial Rh atom", "searched": {"PET-MAD": {"starts": 260, "forms": 119, "paths": 1462}, "r²SCAN": {"forms": 20, "paths": 17, "further_tops_looked_at": 9}}, "forms": [{"form": "A", "Al": {"height_A": 0.95, "neighbours_A": {"Rh": [2.28, 2.36, 2.36, 2.37, 2.37, 2.54, 2.54]}, "next_atom_beyond_those_A": 2.94, "Voronoi_volume_A3": 12.4, "from_the_nearest_Rh_site_A": 1.38, "Bader_charge_e": 2.18}, "Rh_atom_farthest_off_a_site": {"height_A": 0.7, "neighbours_A": {"Al": [2.37], "Rh": [2.49, 2.53, 2.56, 2.65, 2.66, 2.68, 2.7, 2.76, 2.78, 2.87]}, "next_atom_beyond_those_A": 3.68, "Voronoi_volume_A3": 13.5, "from_the_nearest_Rh_site_A": 1.42}, "Al_to_that_A": 2.37, "host_atoms_well_off_their_sites": 4, "over_the_lowest_form_eV": {"r²SCAN": 0.0}}, {"form": "B", "Al": {"height_A": 0.94, "neighbours_A": {"Rh": [2.28, 2.36, 2.36, 2.37, 2.38, 2.54, 2.54]}, "next_atom_beyond_those_A": 2.94, "Voronoi_volume_A3": 12.4, "from_the_nearest_Rh_site_A": 1.37, "Bader_charge_e": 2.18}, "Rh_atom_farthest_off_a_site": {"height_A": 0.69, "neighbours_A": {"Al": [2.38], "Rh": [2.49, 2.53, 2.56, 2.65, 2.66, 2.68, 2.7, 2.76, 2.78, 2.87]}, "next_atom_beyond_those_A": 3.67, "Voronoi_volume_A3": 13.5, "from_the_nearest_Rh_site_A": 1.42}, "Al_to_that_A": 2.38, "host_atoms_well_off_their_sites": 4, "over_the_lowest_form_eV": {"r²SCAN": 0.04}}, {"form": "C", "Al": {"height_A": 0.73, "neighbours_A": {"Rh": [2.3, 2.37, 2.38, 2.38, 2.44, 2.57, 2.68, 2.71]}, "next_atom_beyond_those_A": 3.05, "Voronoi_volume_A3": 12.8, "from_the_nearest_Rh_site_A": 1.33, "Bader_charge_e": 2.16}, "host_atoms_well_off_their_sites": 1, "over_the_lowest_form_eV": {"r²SCAN": 0.39}}, {"form": "D", "Al": {"height_A": 0.75, "neighbours_A": {"Rh": [2.31, 2.37, 2.38, 2.38, 2.43, 2.6, 2.7, 2.73]}, "next_atom_beyond_those_A": 3.03, "Voronoi_volume_A3": 12.8, "from_the_nearest_Rh_site_A": 1.3, "Bader_charge_e": 2.15}, "host_atoms_well_off_their_sites": 1, "over_the_lowest_form_eV": {"r²SCAN": 0.41}}, {"form": "E", "Al": {"height_A": 0.77, "neighbours_A": {"Rh": [2.41, 2.44, 2.45, 2.5, 2.5, 2.66, 2.72, 2.77, 2.91, 3.01, 3.01]}, "next_atom_beyond_those_A": 3.22, "Voronoi_volume_A3": 13.6, "from_the_nearest_Rh_site_A": 0.87, "Bader_charge_e": 2.13}, "Rh_atom_farthest_off_a_site": {"height_A": 0.58, "neighbours_A": {"Rh": [2.37, 2.5, 2.53, 2.55, 2.58, 2.58, 2.59, 2.71, 3.04], "Al": [2.41]}, "next_atom_beyond_those_A": 3.45, "Voronoi_volume_A3": 13.0, "from_the_nearest_Rh_site_A": 1.45}, "Al_to_that_A": 2.41, "host_atoms_well_off_their_sites": 2, "over_the_lowest_form_eV": {"r²SCAN": 0.57}}, {"form": "F", "Al": {"height_A": 0.76, "neighbours_A": {"Rh": [2.41, 2.44, 2.45, 2.49, 2.5, 2.66, 2.71, 2.77, 2.93, 3.01, 3.02]}, "next_atom_beyond_those_A": 3.22, "Voronoi_volume_A3": 13.6, "from_the_nearest_Rh_site_A": 0.88, "Bader_charge_e": 2.13}, "Rh_atom_farthest_off_a_site": {"height_A": 0.58, "neighbours_A": {"Rh": [2.37, 2.5, 2.53, 2.56, 2.58, 2.58, 2.59, 2.71, 3.05], "Al": [2.41]}, "next_atom_beyond_those_A": 3.45, "Voronoi_volume_A3": 13.0, "from_the_nearest_Rh_site_A": 1.46}, "Al_to_that_A": 2.41, "host_atoms_well_off_their_sites": 2, "over_the_lowest_form_eV": {"r²SCAN": 0.58}}], "lowest_form_over_the_lowest_state_of_Al_here_eV": {"r²SCAN": 1.24, "PBEsol": 1.41, "RPBE": 1.14}, "main_hops": [{"hop": 1, "between_forms": ["one that isn't listed", "one that isn't listed"], "atoms_that_move_A": [["Rh", 1.89], ["Rh", 1.77], ["Al", 1.76], ["Rh", 0.9]], "Al_at_the_top": {"height_A": 0.92, "neighbours_A": {"Rh": [2.42, 2.47, 2.48, 2.48, 2.5]}, "next_atom_beyond_those_A": 2.81, "Voronoi_volume_A3": 13.7, "Bader_charge_e": 2.11}, "top_over_the_lowest_form_eV": {"r²SCAN": 0.61}}, {"hop": 2, "between_forms": ["one that isn't listed", "one that isn't listed"], "atoms_that_move_A": [["Rh", 1.89], ["Rh", 1.78], ["Al", 1.76], ["Rh", 0.91]], "Al_at_the_top": {"height_A": 0.92, "neighbours_A": {"Rh": [2.42, 2.47, 2.47, 2.48, 2.49]}, "next_atom_beyond_those_A": 2.81, "Voronoi_volume_A3": 13.7, "Bader_charge_e": 2.11}, "top_over_the_lowest_form_eV": {"r²SCAN": 0.62}}, {"hop": 3, "between_forms": ["E", "one that isn't listed"], "atoms_that_move_A": [["Rh", 1.86], ["Rh", 1.74], ["Al", 1.73], ["Rh", 0.9]], "Al_at_the_top": {"height_A": 0.91, "neighbours_A": {"Rh": [2.42, 2.47, 2.47, 2.48, 2.5]}, "next_atom_beyond_those_A": 2.8, "Voronoi_volume_A3": 13.7, "Bader_charge_e": 2.11}, "top_over_the_lowest_form_eV": {"r²SCAN": 0.64}}, {"hop": 4, "between_forms": ["F", "one that isn't listed"], "atoms_that_move_A": [["Rh", 1.86], ["Rh", 1.76], ["Al", 1.73], ["Rh", 0.92]], "Al_at_the_top": {"height_A": 0.91, "neighbours_A": {"Rh": [2.42, 2.47, 2.47, 2.48, 2.49]}, "next_atom_beyond_those_A": 2.8, "Voronoi_volume_A3": 13.7, "Bader_charge_e": 2.11}, "top_over_the_lowest_form_eV": {"r²SCAN": 0.65}}, {"hop": 5, "between_forms": ["one that isn't listed", "one that isn't listed"], "atoms_that_move_A": [["Rh", 1.55], ["Rh", 1.27], ["Al", 1.11], ["Rh", 0.99], ["Rh", 0.92]], "Al_at_the_top": {"height_A": 0.61, "neighbours_A": {"Rh": [2.39, 2.39, 2.4, 2.53, 2.55, 2.55, 2.55, 2.64, 2.72]}, "next_atom_beyond_those_A": 3.07, "Voronoi_volume_A3": 12.9, "Bader_charge_e": 2.16}, "top_over_the_lowest_form_eV": {"r²SCAN": 0.67}}, {"hop": 6, "between_forms": ["one that isn't listed", "one that isn't listed"], "atoms_that_move_A": [["Rh", 1.55], ["Rh", 1.27], ["Al", 1.1], ["Rh", 1.0], ["Rh", 0.93]], "Al_at_the_top": {"height_A": 0.6, "neighbours_A": {"Rh": [2.39, 2.39, 2.4, 2.53, 2.55, 2.55, 2.55, 2.63, 2.72]}, "next_atom_beyond_those_A": 3.07, "Voronoi_volume_A3": 12.9, "Bader_charge_e": 2.16}, "top_over_the_lowest_form_eV": {"r²SCAN": 0.68}}, {"hop": 7, "between_forms": ["F", "C"], "atoms_that_move_A": [["Rh", 1.54], ["Rh", 1.24], ["Al", 1.12], ["Rh", 0.95], ["Rh", 0.93]], "Al_at_the_top": {"height_A": 0.59, "neighbours_A": {"Rh": [2.39, 2.39, 2.4, 2.53, 2.55, 2.55, 2.56, 2.63, 2.72]}, "next_atom_beyond_those_A": 3.08, "Voronoi_volume_A3": 12.9, "Bader_charge_e": 2.16}, "top_over_its_two_ends_eV": {"r²SCAN": [0.12, 0.3]}, "top_over_the_lowest_form_eV": {"r²SCAN": 0.69}}, {"hop": 8, "between_forms": ["D", "E"], "atoms_that_move_A": [["Rh", 1.57], ["Rh", 1.26], ["Al", 1.16], ["Rh", 0.97], ["Rh", 0.96]], "Al_at_the_top": {"height_A": 0.59, "neighbours_A": {"Rh": [2.39, 2.39, 2.4, 2.53, 2.55, 2.55, 2.56, 2.62, 2.71]}, "next_atom_beyond_those_A": 3.08, "Voronoi_volume_A3": 12.9, "Bader_charge_e": 2.16}, "top_over_its_two_ends_eV": {"r²SCAN": [0.29, 0.13]}, "top_over_the_lowest_form_eV": {"r²SCAN": 0.7}}], "lowest_route_along_[310]": {"hops_in_a_repeat": 8, "repeat_A": {"[310]": 6.01, "[-130]": 0.0}, "highest_hop": 7, "migration_barrier_eV": {"r²SCAN": 0.69, "PBEsol": 0.69, "RPBE": 0.61}}, "lowest_route_along_[-130]": {"hops_in_a_repeat": 7, "repeat_A": {"[310]": 0.0, "[-130]": 6.01}, "highest_hop": 8, "migration_barrier_eV": {"r²SCAN": 0.7, "PBEsol": 0.7, "RPBE": 0.62}}}], "result": {"in the perfect crystal": {"carried_in_r²SCAN_by": "Al in place of Rh, with one Rh vacancy", "activation_energy_eV": {"r²SCAN": 3.47, "PBEsol": 3.81, "RPBE": 3.21}}, "along [310]": {"carried_in_r²SCAN_by": "Al in place of Rh, with one Rh vacancy", "activation_energy_eV": {"r²SCAN": 1.77, "PBEsol": 1.89, "RPBE": 1.61}}, "along [-130]": {"carried_in_r²SCAN_by": "Al in place of Rh, with one Rh vacancy", "activation_energy_eV": {"r²SCAN": 1.78, "PBEsol": 1.91, "RPBE": 1.62}}, "segregation_energy_eV_negative_if_bound": {"r²SCAN": -0.13, "PBEsol": -0.19, "RPBE": -0.14}, "easiest_top_over_the_lowest_state_in_the_perfect_crystal_eV": {"r²SCAN": 1.64, "PBEsol": 1.7, "RPBE": 1.46}, "easiest_direction_less_the_perfect_crystal_eV": {"r²SCAN": -1.7, "PBEsol": -1.92, "RPBE": -1.6}, "agreement": "The methods agree on the sign. In r²SCAN, PBEsol and RPBE the activation energy is lower along the boundary. They span 0.32 eV, or 17% of the largest.", "with_the_segregation_energy_counted": {"about": "That difference plus the segregation energy is the change in the activation energy of the flux of Al, while it's dilute and in equilibrium with the perfect crystal. A strongly bound one soon fills its sites, and then gains less.", "easiest_direction_less_the_perfect_crystal_eV": {"r²SCAN": -1.83, "PBEsol": -2.11, "RPBE": -1.74}, "agreement": "The methods agree on the sign. In r²SCAN, PBEsol and RPBE that flux has a lower activation energy along the boundary. They span 0.37 eV, or 18% of the largest."}, "log10_rates": {"about": "The common logarithm of (kT/h) exp(−E/kT), per second, with that activation energy as E. The prefactor is assumed, and entropies and correlation are left out, so it may be off by a few powers of ten.", "at_100_C": {"easiest direction": {"r²SCAN": -11.0, "PBEsol": -12.6, "RPBE": -8.9, "spread": 3.7}, "perfect crystal": {"r²SCAN": -34.0, "PBEsol": -38.6, "RPBE": -30.5, "spread": 8.1}}, "at_400_C": {"easiest direction": {"r²SCAN": -0.1, "PBEsol": -1.0, "RPBE": 1.1, "spread": 2.1}, "perfect crystal": {"r²SCAN": -12.8, "PBEsol": -15.4, "RPBE": -10.9, "spread": 4.5}}}}, "structures": {"of": "Al in place of Rh, with one Rh vacancy, at the boundary, relaxed in r²SCAN", "cell_A": [[6.0093, 6.0093, 0.0], [-6.0093, 6.0093, 0.0], [-1.7949, 2.9904, 29.013]], "boundary_at_z_A": 14.51, "symbols": "Rh Rh Rh Rh Rh Rh Rh Rh Rh Rh Rh Rh Rh Rh Rh Rh Rh Rh Rh Rh Rh Rh Rh Rh Rh Rh Rh Rh Rh Rh Rh Rh Rh Rh Rh Rh Rh Rh Rh Rh Rh Rh Rh Rh Rh Rh Rh Rh Rh Rh Rh Rh Rh Rh Rh Rh Rh Rh Rh Rh Rh Rh Rh Rh Rh Rh Rh Rh Rh Rh Rh Rh Rh Rh Rh Rh Rh Rh Rh Rh Rh Rh Rh Rh Rh Rh Rh Rh Rh Rh Rh Rh Rh Rh Rh Rh Rh Rh Rh Rh Rh Rh Rh Rh Rh Rh Rh Rh Rh Rh Rh Rh Rh Rh Rh Rh Rh Rh Rh Rh Rh Rh Rh Rh Rh Rh Rh Rh Rh Rh Rh Rh Rh Rh Rh Rh Rh Rh Rh Rh Rh Rh Rh Rh Rh Rh Rh Rh Al", "lowest_form_A": [[1.2, 3.61, 0.05], [4.21, 0.6, 1.85], [1.78, 5.39, 2.1], [0.62, 1.82, 2.1], [5.42, 4.19, 2.1], [2.99, 3.03, 2.1], [1.83, 5.38, 28.81], [4.2, 4.18, 28.82], [0.62, 3.02, 28.82], [2.99, 7.82, 28.82], [1.2, 9.62, 0.05], [4.21, 6.61, 1.85], [1.78, 11.4, 2.1], [0.62, 7.83, 2.1], [5.42, 10.2, 2.1], [2.99, 9.04, 2.1], [1.83, 11.4, 28.81], [4.2, 10.19, 28.82], [0.62, 9.03, 28.82], [2.99, 13.83, 28.82], [4.8, 2.42, 3.92], [3.6, 4.84, 3.92], [2.41, 1.22, 3.92], [-0.02, 6.03, 3.92], [1.19, 3.63, 3.96], [5.38, 4.25, 5.84], [0.58, 1.83, 5.84], [2.99, 3.04, 5.84], [4.19, 6.65, 5.84], [1.78, 5.46, 5.85], [4.78, 2.47, 7.75], [-0.03, 6.07, 7.75], [2.38, 1.27, 7.74], [3.57, 4.87, 7.75], [1.17, 3.66, 7.75], [4.18, 6.68, 9.66], [1.76, 5.48, 9.66], [0.58, 1.88, 9.67], [5.37, 4.3, 9.66], [2.96, 3.08, 9.66], [4.75, 2.51, 11.54], [-0.05, 6.09, 11.57], [2.38, 7.31, 11.53], [3.54, 4.88, 11.59], [1.15, 3.71, 11.6], [2.95, 3.11, 13.67], [-0.71, 4.36, 13.58], [0.52, 1.93, 13.39], [4.18, 6.75, 13.43], [1.73, 5.56, 13.45], [4.88, 2.32, 15.47], [1.27, 7.01, 15.61], [3.47, 5.35, 15.42], [-0.54, 6.48, 17.42], [0.65, 2.9, 17.5], [4.25, 4.05, 17.47], [3.08, 7.64, 17.39], [1.85, 5.23, 17.46], [2.46, 3.49, 19.36], [0.04, 4.7, 19.35], [3.66, 5.92, 19.34], [-1.17, 2.28, 19.35], [1.25, 7.1, 19.34], [4.25, 4.11, 21.25], [3.05, 7.73, 21.25], [0.63, 2.92, 21.26], [1.85, 5.32, 21.26], [-0.55, 6.53, 21.27], [-1.18, 2.34, 23.16], [2.44, 3.53, 23.16], [0.04, 4.74, 23.16], [1.24, 7.15, 23.16], [3.64, 5.94, 23.16], [-0.58, 6.56, 25.07], [3.03, 7.76, 25.07], [4.24, 4.16, 25.07], [0.61, 2.95, 25.07], [1.82, 5.37, 25.07], [2.42, 3.58, 26.95], [3.63, 5.98, 26.99], [0.01, 4.79, 26.99], [1.2, 7.18, 26.99], [-1.18, 8.37, 26.99], [4.8, 8.42, 3.92], [3.6, 10.85, 3.92], [2.4, 7.23, 3.92], [-0.02, 12.04, 3.92], [1.19, 9.64, 3.96], [5.38, 10.26, 5.84], [0.58, 7.85, 5.84], [2.99, 9.05, 5.84], [4.19, 12.66, 5.84], [1.79, 11.46, 5.84], [4.79, 8.47, 7.75], [-0.02, 12.08, 7.75], [2.38, 7.28, 7.76], [3.58, 10.87, 7.75], [1.17, 9.68, 7.75], [4.16, 12.7, 9.65], [1.76, 11.51, 9.67], [0.56, 7.89, 9.65], [5.38, 10.31, 9.65], [2.97, 9.1, 9.65], [4.78, 8.53, 11.54], [-0.05, 12.11, 11.57], [2.36, 13.34, 11.6], [3.56, 10.92, 11.56], [1.16, 9.72, 11.56], [2.98, 9.09, 13.34], [-0.68, 10.31, 13.39], [0.55, 7.94, 13.38], [4.18, 12.76, 13.38], [1.77, 11.49, 13.57], [4.91, 8.4, 15.45], [1.35, 13.16, 15.62], [3.68, 11.83, 15.6], [0.09, 10.74, 15.68], [2.44, 9.49, 15.68], [-0.56, 12.53, 17.4], [0.64, 8.87, 17.45], [4.29, 10.1, 17.44], [3.09, 13.72, 17.44], [1.87, 11.33, 17.48], [2.46, 9.5, 19.34], [0.04, 10.72, 19.35], [3.67, 11.93, 19.36], [-1.15, 8.3, 19.37], [1.25, 13.11, 19.36], [4.24, 10.14, 21.26], [3.04, 13.73, 21.26], [0.66, 8.93, 21.25], [1.83, 11.32, 21.24], [-0.57, 12.53, 21.26], [-1.18, 8.34, 23.17], [2.44, 9.55, 23.16], [0.04, 10.75, 23.16], [1.23, 13.16, 23.16], [3.64, 11.95, 23.17], [-0.58, 12.57, 25.07], [3.03, 13.76, 25.07], [4.24, 10.17, 25.07], [0.62, 8.96, 25.07], [1.82, 11.38, 25.07], [2.42, 9.59, 26.95], [3.63, 12.0, 26.99], [0.01, 10.8, 26.99], [1.2, 13.19, 26.99], [-1.18, 14.38, 26.99], [1.15, 3.91, 15.3]], "top_of_the_easiest_route_A": [[1.2, 3.61, 0.05], [4.21, 0.6, 1.85], [1.78, 5.39, 2.1], [0.62, 1.82, 2.1], [5.42, 4.19, 2.1], [2.99, 3.03, 2.1], [1.83, 5.38, 28.81], [4.2, 4.18, 28.82], [0.62, 3.02, 28.82], [2.99, 7.82, 28.82], [1.2, 9.62, 0.05], [4.21, 6.61, 1.85], [1.78, 11.4, 2.1], [0.62, 7.83, 2.1], [5.42, 10.2, 2.1], [2.99, 9.04, 2.1], [1.83, 11.4, 28.81], [4.2, 10.19, 28.82], [0.62, 9.03, 28.82], [2.99, 13.83, 28.82], [4.82, 2.4, 3.92], [3.62, 4.83, 3.92], [2.43, 1.21, 3.92], [0.0, 6.02, 3.92], [1.22, 3.62, 3.96], [5.43, 4.23, 5.84], [0.62, 1.82, 5.84], [3.04, 3.02, 5.84], [4.23, 6.63, 5.84], [1.84, 5.43, 5.84], [4.86, 2.43, 7.74], [0.05, 6.03, 7.76], [2.45, 1.24, 7.74], [3.64, 4.83, 7.74], [1.24, 3.62, 7.75], [4.26, 6.64, 9.65], [1.86, 5.46, 9.66], [0.67, 1.83, 9.66], [5.47, 4.26, 9.66], [3.06, 3.05, 9.65], [4.9, 2.49, 11.54], [0.08, 6.07, 11.57], [2.46, 7.24, 11.58], [3.68, 4.86, 11.57], [1.29, 3.67, 11.57], [3.18, 3.1, 13.37], [-0.56, 4.23, 13.34], [0.68, 1.9, 13.38], [4.31, 6.65, 13.41], [1.88, 5.48, 13.63], [4.74, 2.33, 15.47], [1.14, 7.12, 15.66], [-0.05, 4.78, 15.66], [2.28, 3.51, 15.61], [-0.68, 6.57, 17.47], [0.51, 2.92, 17.44], [4.16, 4.14, 17.41], [2.94, 7.76, 17.42], [1.75, 5.34, 17.48], [2.35, 3.54, 19.34], [-0.08, 4.74, 19.36], [3.55, 5.95, 19.35], [-1.27, 2.34, 19.34], [1.15, 7.16, 19.36], [4.15, 4.16, 21.26], [2.96, 7.76, 21.26], [0.56, 2.96, 21.26], [1.74, 5.37, 21.25], [-0.66, 6.56, 21.25], [-1.24, 2.36, 23.16], [2.37, 3.57, 23.16], [-0.03, 4.77, 23.16], [1.16, 7.18, 23.17], [3.57, 5.97, 23.17], [-0.63, 6.58, 25.07], [2.98, 7.78, 25.07], [4.19, 4.18, 25.07], [0.57, 2.97, 25.08], [1.78, 5.39, 25.07], [2.4, 3.59, 26.95], [3.61, 5.99, 26.99], [-0.01, 4.8, 26.99], [1.18, 7.19, 26.99], [-1.21, 8.38, 26.99], [4.82, 8.41, 3.92], [3.62, 10.84, 3.92], [2.43, 7.22, 3.92], [0.0, 12.03, 3.92], [1.22, 9.63, 3.96], [5.43, 10.24, 5.84], [0.63, 7.82, 5.84], [3.04, 9.04, 5.84], [4.24, 12.64, 5.84], [1.84, 11.45, 5.85], [4.84, 8.45, 7.75], [0.04, 12.05, 7.75], [2.45, 7.25, 7.74], [3.65, 10.86, 7.76], [1.24, 9.65, 7.75], [4.26, 12.66, 9.66], [1.85, 11.47, 9.66], [0.67, 7.85, 9.65], [5.47, 10.26, 9.65], [3.05, 9.05, 9.65], [4.88, 8.45, 11.52], [0.07, 12.04, 11.59], [2.48, 13.27, 11.57], [3.65, 10.87, 11.55], [1.24, 9.69, 11.58], [3.1, 9.03, 13.36], [0.62, 7.99, 13.41], [4.3, 12.69, 13.38], [1.9, 11.46, 13.54], [4.74, 8.36, 15.44], [1.07, 13.02, 15.64], [3.5, 11.93, 15.64], [-0.4, 10.54, 14.36], [2.13, 9.61, 15.56], [-0.69, 12.53, 17.44], [0.51, 8.96, 17.44], [4.11, 10.13, 17.43], [2.93, 13.75, 17.44], [1.7, 11.31, 17.47], [2.34, 9.55, 19.37], [-0.08, 10.76, 19.35], [3.54, 11.96, 19.35], [-1.27, 8.35, 19.37], [1.14, 13.17, 19.36], [4.16, 10.15, 21.25], [2.95, 13.76, 21.26], [0.55, 8.97, 21.26], [1.75, 11.36, 21.26], [-0.64, 12.57, 21.26], [-1.25, 8.37, 23.16], [2.37, 9.57, 23.16], [-0.03, 10.78, 23.16], [1.17, 13.18, 23.17], [3.57, 11.97, 23.17], [-0.62, 12.59, 25.07], [2.98, 13.78, 25.08], [4.19, 10.19, 25.07], [0.57, 8.98, 25.07], [1.78, 11.39, 25.07], [2.39, 9.6, 26.95], [3.61, 12.0, 26.99], [-0.01, 10.81, 26.99], [1.18, 13.2, 26.99], [-1.21, 14.39, 26.99], [3.56, 5.87, 15.62]]}, "run_times": ["search for forms and paths on the learned potential PET-MAD, 27 runs (107 to 151 atoms): 2 to 953 s each on 8 vCPUs (AMD EPYC, Intel Xeon).", "search for forms and paths on the learned potential PET-MAD, 2 runs (149 to 151 atoms): 2,118 to 6,992 s each on 16 vCPUs (AMD EPYC, Intel Xeon).", "force constants on the learned potential PET-MAD, from which DFT's optimiser starts, 38 runs (149 to 151 atoms): 44 to 407 s each on 8 vCPUs (AMD EPYC, Intel Xeon).", "r²SCAN relaxations of forms, paths and saddles in the DFT code, 45 runs (149 to 151 atoms): 16 to 193 s each on one H100.", "r²SCAN single point, with a search for lower electronic states, in the DFT code, 38 runs (107 to 151 atoms): 33 to 96 s each on one H100.", "PBEsol stresses of the perfect crystal, for its lattice, in the DFT code (1 atoms): 6 s on 16 vCPUs (AMD EPYC).", "PBEsol single point, with a search for lower electronic states, in the DFT code, 13 runs (149 to 151 atoms): 29 to 39 s each on one H100.", "RPBE stresses of the perfect crystal, for its lattice, in the DFT code (1 atoms): 5 s on 16 vCPUs (AMD EPYC).", "RPBE single point, with a search for lower electronic states, in the DFT code, 13 runs (149 to 151 atoms): 28 to 38 s each on one H100.", "r²SCAN single point, with a search for lower electronic states, in the DFT code, 2 runs (108 to 150 atoms): 39 to 83 s each on one H200.", "PBEsol single point, with a search for lower electronic states, in the DFT code (150 atoms): 30 s on one H200.", "RPBE single point, with a search for lower electronic states, in the DFT code (150 atoms): 29 s on one H200.", "r²SCAN relaxations of forms, paths and saddles in the DFT code, 5 runs (107 to 108 atoms): 443 to 1,159 s each on 8 vCPUs (Intel Xeon).", "PBEsol single point, with a search for lower electronic states, in the DFT code, 4 runs (107 to 108 atoms): 139 to 449 s each on 8 vCPUs (AMD EPYC, AMD EPYC 9755, Intel Xeon).", "RPBE single point, with a search for lower electronic states, in the DFT code, 4 runs (107 to 108 atoms): 259 to 622 s each on 8 vCPUs (AMD EPYC, Intel Xeon)."]}